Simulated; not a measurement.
{"formula": "Hf5TaRu6", "space_group": "Immm", "property": "Bader charges", "method": {"name": "r²SCAN, with Bader's analysis of the density", "program": "our DFT code", "known_error": "In our tests on over 100 crystals, our DFT code's and VASP's mean charges of an element differed by 0.01 e in the median, and by about 0.3 e at most, in perchlorates, where our DFT code's match a calculation with all the electrons."}, "notes": ["Sites are numbered by element in the order of the structure's list, and are given only where an element's atoms differ by 0.05 e or more.", "A Bader charge is not an oxidation state: in a salt it's usually smaller, and in an alloy it also counts how the atoms share the space.", "Our own script averages the atoms' charges, and gives any maximum of the density on a bond between two like atoms of a non-metal or metalloid to those atoms.", "Electrons between the atoms, as in an electride, count as an atom's unless the density has a maximum there.", "The values leave out spin–orbit coupling."], "values": {"mean_charges_e": {"Hf": 1.57, "Ta": 1.17, "Ru": -1.5}, "charges_of_unlike_sites_e": {"Ru1": -1.46, "Ru2": -1.53}, "mean_basin_volumes_Å3": {"Hf": 12.7, "Ta": 14.2, "Ru": 20.3}}, "structure": {"cell": {"a": 4.548, "b": 6.431, "c": 13.642}, "sites": [["Hf", "2a", 0, 0, 0], ["Hf", "4i", 0, 0, 0.334], ["Hf", "4j", 0.5, 0, 0.1669], ["Ta", "2d", 0.5, 0, 0.5], ["Ru", "4h", 0, 0.2456, 0.5], ["Ru", "8l", 0, 0.2523, 0.1647]], "relaxed_in": "r²SCAN", "starting_structure": "a guess, made by putting other elements into another crystal's structure, and relaxing or resizing it with learned potentials"}, "ground_state": {"method": "r²SCAN", "program": "our DFT code", "energy_above_hull_meV_per_atom": 12, "magnetic_order": "none"}, "run_times": {"this_property": ["Our DFT code, r²SCAN single point with Bader charges (12 atoms, 480 k-points): 22 s on 16 vCPUs (Intel Xeon)."]}}